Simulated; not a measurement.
{"formula": "Cs6OsP4", "space_group": "P6_3mc", "property": "orbital make-up of the electronic states", "method": {"name": "r²SCAN+rVV10, with Löwdin's projections of the states", "program": "our DFT code", "known_error": "In our tests on 61 crystals, our DFT code and VASP agreed within 0.05 eV on a centre and 1 point on a share nine times in ten, but another choice of orbitals often changes a share by 10 to 60% of itself, and typically moves a centre by 0.1 eV, or by 0.3 for an early metal's d and 0.7 for a metal's p."}, "notes": ["Our DFT code projects the states on free atoms' orbitals, made orthogonal by Löwdin's method, and our own script averages over energy, so counts and shares are approximate.", "A shell's centre is the mean energy of the middle 80% of its filled states, over all its element's atoms, and its marks are the means around their 10% and 90% points. Its count includes its share of the bonds, so a formally empty shell has one too.", "Energies are from the Fermi level, and states are counted down to −12 eV, or −17 for Cs 5p and P 3p. A shell may have gaps between its marks, so its centre is a mean and needn't be a level. Weight in a distant band can pull a mark far out, and the centre too.", "Densities of states are of both spins, and are converged to about 5%, except beside narrow peaks and in dips. Those at the Fermi level are averaged over about 0.1 eV, so beside a steep edge they take in its tail.", "The empty d shell of Cs isn't projected on, though those of Ca, Sr and Ba are. So the other atoms' figures take in part of that weight, and can read up to about a fifth higher than they would beside one of those three.", "The rest of the states lies in shells that aren't named, such as most elements' outer s, or in no orbital, as between the atoms. Most metals' empty p shells aren't projected on, so their neighbours' counts and shares take in part of that weight.", "These states are calculated without spin–orbit coupling, which would split Cs 5p and Os 5d.", "The remaining notes are on the crystal's structure and ground state.", "The magnetic orders were compared without spin–orbit coupling, which is strong on Os, and can change which is lowest.", "r²SCAN+rVV10 can give a metal moments that are too large, or that the real one lacks, and can choose the wrong order."], "values": {"filled_shells": {"Cs 5p": {"electrons_per_atom": 5.9, "centre_eV": -10.25, "lower_mark_eV": -11.0, "upper_mark_eV": -9.6}, "Os 5d": {"electrons_per_atom": 6.8, "centre_eV": -3.93, "lower_mark_eV": null, "upper_mark_eV": -2.4}, "P 3p": {"electrons_per_atom": 4.2, "centre_eV": -2.31, "lower_mark_eV": -4.3, "upper_mark_eV": -0.8}}, "states_at_the_fermi_level_per_eV_per_atom": 0.29, "mean_states_per_eV_per_atom_in_ranges_from_the_fermi_level": {"−1.5 to 0 eV": 0.48, "−0.3 to 0 eV": 0.49, "0 to 0.3 eV": 0.33, "0 to 1.5 eV": 0.54}, "shares_at_the_fermi_level_percent": {"P 3p": 37, "Os 5d": 24, "the rest": 39}, "states_at_the_fermi_level_per_eV_per_atom_of_its_element": {"Os 5d": 0.76, "P 3p": 0.29}}, "structure": {"cell": {"a": 10.638, "c": 8.591}, "sites": [["Cs", "6c", 0.1441, 0.8559, 0], ["Cs", "6c", 0.4627, 0.5373, 0.3109], ["Os", "2b", "1/3", "2/3", 0.7087], ["P", "2b", "1/3", "2/3", 0.9713], ["P", "6c", 0.2173, 0.7827, 0.6266]], "relaxed_in": "r²SCAN+rVV10", "starting_structure": "a guess, made by putting other elements into another crystal's structure, and relaxing or resizing it with learned potentials"}, "ground_state": {"method": "r²SCAN+rVV10", "program": "our DFT code", "energy_above_hull_meV_per_atom": 26, "magnetic_order": "antiferromagnetic"}, "notes_on_the_results": {"notes": ["Part of Os 5d lies far down, among the s bands, which pull its lower mark down to −6.7 eV, so that isn't given as a value.", "Within 1.5 eV of the Fermi level the density of states, per eV and atom and averaged over about 0.1 eV, is highest (1.06) at −1.20 eV. It stays above half of that from −1.33 to −0.83 eV. Within 1.5 eV of the Fermi level it is lowest (0.020) at −0.50 eV."]}, "run_times": {"this_property": ["Our DFT code, r²SCAN+rVV10 single point with density of states (44 atoms, 4×4×4 k-mesh, 8×8×8 k-mesh for the density of states, spin-polarised): 74 min on 16 vCPUs (Intel Xeon)."]}}